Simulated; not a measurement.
{"material": "P-3m1 SnS₂(0001) on F-43m InAs(100)", "family": "junctions of semiconductors and insulators", "design": {"substrate": "InAs", "film": "SnS2", "fit": 1}, "method": "One abrupt interface between two stoichiometric slabs in vacuum, at 0 K, with the film strained to the substrate. Indices are on the axes of each space group's standard setting. Each crystal was relaxed beforehand in r²SCAN+rVV10 in VASP. The learned potential PET-MAD ranked its faces and endings, and with D3 chose the arrangement, and but for magnetic metals and some other magnets set the film's thinning and inner displacements and each slab's far face, which DFT holds as they are. r²SCAN+rVV10 in our DFT code (PAW, 480 eV, dipole correction) relaxed up to 6 Å on each side of the interface, and the same atoms of each slab alone, for up to three pairs of endings. The values are those of the pair with the highest work of separation less the cost of its two cuts, which is the potential's less what the bare slabs gain in DFT. Band edges are those of the unstrained bulk crystals in HSE06, plus any spin–orbit shift from r²SCAN in VASP, lined up by the atoms' potentials in each slab's middle, and followed to the interface along any field there.", "check_against_measurements": {"summary": "The valence offsets were compared with published measurements on 103 pairs, whatever face was measured, and the conduction offsets on 40, many of them derived from measured gaps. They were 0.91 and 0.93 eV off (root mean square). Half of the valence offsets were within 0.38 eV, but 19 missed by over 1 eV, and the worst by 3.9 eV. Sorted afterwards, those with a face that is said to be made neutral by a partly filled plane, or with a warning of a field, did no better than predicting no change, and those with a gap of over 6 eV were about 1.2 eV off. The work and the dipole are unchecked. About a fifth of the library was added after this comparison: most of its magnets, ordered alloys and semimetals, every crystal of over 24 atoms, and those with Pr, Nd or a noble gas.", "properties": {"valence offset": {"bar": "missed, with a mean error in a change of 0.92 eV, against a bar of 0.35 and 1.76 for predicting no change", "least_change_taken_as_resolved": "0.95 eV"}, "conduction offset": {"bar": "missed, with a mean error in a change of 0.70 eV, against a bar of 0.35 and 1.42 for predicting no change", "least_change_taken_as_resolved": "0.95 eV"}}}, "known_limit": "Our DFT code often warns that a k-mesh, which is shifted off Γ, lacks the crystal's symmetry. For 107 bulk crystals with that warning, the HSE06 gaps were within 0.1 eV of VASP's. Its effect on the slabs is untested.", "warnings": ["Nothing tests how far the two crystals would react in time, or whether this interface could be grown. Other faces, endings or oxygen contents can give very different values."], "caution": "Some of these results are doubtful; see the notes after them.", "substrate": {"formula": "InAs", "space_group": "F-43m", "lattice_lengths_A": [6.088, 6.088, 6.088], "face": "(100)", "cells_in_the_ending": 2, "outer_planes_before_relaxing": "In, As₂ at 1.5 Å", "on_the_relaxed_bare_face": "each element's outermost atom lies at a depth of 0.0 Å for In and 0.2 Å for As", "hse06_gap_eV": 0.29, "r2scan_rvv10_gap_without_spin_orbit_coupling_eV": 0.12, "spin_orbit_coupling_included": true, "bare_ionisation_energy_eV": 4.78, "bare_electron_affinity_eV": 4.49}, "film": {"formula": "SnS2", "space_group": "P-3m1", "lattice_lengths_A": [3.664, 3.664, 5.928], "face": "(0001)", "cells_in_the_ending": 1, "outer_planes_before_relaxing": "S, Sn at 1.5 Å, S at 2.9 Å", "on_the_relaxed_bare_face": "each element's outermost atom lies at a depth of 0.0 Å for S and 1.5 Å for Sn", "note": "The lattice lengths are the unstrained crystal's, and the bare levels the strained film's.", "hse06_gap_eV": 2.28, "r2scan_rvv10_gap_without_spin_orbit_coupling_eV": 1.69, "spin_orbit_coupling_included": true, "bare_ionisation_energy_eV": 7.23, "bare_electron_affinity_eV": 4.95}, "fit": "10 cells of SnS₂(0001) on 6 of InAs(100), with [1-100] along [001], in 111.2 Å² and 216 atoms; the film is strained by −0.3% and −4.1% in the plane and +2.3% along its normal", "values": {"valence_offset_eV": -2.0, "conduction_offset_eV": -0.01, "work_of_separation_J_per_m2": 0.28, "shortest_distance_across_A": 2.9, "interface_dipole_eV": 0.45, "alignment": "between types I and II, as the two conduction edges are nearly level"}, "standard_errors": {"valence_offset_eV": 0.2, "conduction_offset_eV": 0.2, "interface_dipole_eV": 0.2}, "definitions": {"valence_offset_eV": "The film's valence edge less the substrate's.", "conduction_offset_eV": "The film's conduction edge less the substrate's.", "work_of_separation_J_per_m2": "The energy to part the interface into two relaxed slabs, with the film still strained.", "shortest_distance_across_A": "The shortest distance between an atom of the substrate and one of the film.", "interface_dipole_eV": "How far joining raises the film's levels against the substrate's, from where a common vacuum level puts them.", "standard_errors": "Rough allowances for tied endings, a field in a slab, charge in r²SCAN's bands or a semimetal's gap on the k-mesh. They aren't statistical, and leave out the method's own error."}, "search": ["the learned potential PET-MAD, with D3's dispersion, relaxed 32 placings of 2 pairs of endings, and has a work of separation of 0.37 J/m² for this one", "InAs(100) is made neutral by a partly filled outer plane, and ends, before relaxing and in 2 cells of its face, in In, As₂ at 1.5 Å", "SnS₂ ends, before relaxing and in one cell of its face, in S, Sn at 1.5 Å, S at 2.9 Å"], "other_endings": ["in the same DFT with InAs ending in As, In₂ at 1.5 Å, which ranks 0.34 J/m² behind: valence offset −1.05 eV, conduction offset +0.94 eV, dipole +0.76 eV and work of separation 0.29 J/m², with a bare ionisation energy of 5.42 eV for InAs and S–As nearest across (its joined cell's furthest atom, of S, moved 2.00 Å; less sure, for next to no gap in the joined cell, a rearranged joined cell and a rearranged bare slab)"], "bonding": "shortest distance across 2.90 Å (S–In, the film's atom first); contacts within 1.17 times their covalent radii and 0.7 Å of both atoms' shortest: none", "structure": {"cell_A": [[4.305, 4.305, 0.0], [-12.914, 12.914, 0.0], [0.0, 0.0, 60.48]], "symbols": "In As As In In As As In In As As In In As As In In As As In In As As In In As As In In As As In In As As In In As As In In As As In In As As In In As As In In As As In In As As In In As As In In As As In In As As In In As As In In As As In In As As In In As As In In As As In In As As In S Sn S S Sn S S Sn S S Sn S S Sn S S Sn S S Sn S S Sn S S Sn S S Sn S S Sn S S Sn S S Sn S S Sn S S Sn S S Sn S S Sn S S Sn S S Sn S S Sn S S Sn S S Sn S S Sn S S Sn S S Sn S S Sn S S Sn S S Sn S S Sn S S Sn S S Sn S S Sn S S Sn S S Sn S S Sn S S Sn S S Sn S S Sn S S Sn S S Sn S", "substrate_atoms": 96, "positions_from_the_learned_potential_A": [[-4.3, 4.3, 7.31], [1.82, 4.31, 7.43], [-1.81, 4.31, 7.44], [-2.15, 6.46, 9.04], [-2.15, 2.15, 9.03], [-0.0, 2.15, 10.57], [0.0, 6.46, 10.57], [4.3, 4.3, 12.08], [-0.0, 4.3, 12.08], [2.15, 4.3, 13.6], [-2.15, 4.3, 13.6], [2.15, 2.15, 15.12], [-2.15, 2.15, 15.12], [-0.0, 2.15, 16.65], [0.0, 6.46, 16.65], [-0.0, 8.61, 18.17], [-0.0, 4.3, 18.17], [2.15, 4.3, 19.69], [-2.15, 4.3, 19.69], [2.15, 2.15, 21.21], [2.15, 6.46, 21.21], [-0.0, 2.15, 22.73], [0.0, 6.46, 22.73], [-0.0, 8.61, 24.26], [-0.0, 4.3, 24.26], [2.15, 4.31, 25.75], [-2.15, 4.31, 25.76], [-2.17, 6.46, 27.3], [2.14, 6.46, 27.31], [0.0, 1.81, 28.84], [-0.03, 6.77, 28.86], [0.01, 4.29, 29.4], [-8.6, 8.61, 7.31], [-2.49, 8.61, 7.43], [-6.11, 8.61, 7.44], [-6.46, 10.77, 9.04], [-6.46, 6.46, 9.03], [-4.3, 6.45, 10.57], [-4.3, 10.77, 10.57], [-0.0, 8.61, 12.08], [-4.3, 8.61, 12.08], [-2.15, 8.61, 13.6], [-6.46, 8.61, 13.6], [-2.15, 6.46, 15.12], [-2.15, 10.76, 15.12], [-4.3, 6.46, 16.65], [-4.3, 10.76, 16.65], [-4.3, 12.91, 18.17], [-4.3, 8.61, 18.17], [-2.15, 8.61, 19.69], [-6.46, 8.61, 19.69], [-2.15, 6.46, 21.21], [-2.15, 10.76, 21.21], [-4.3, 6.46, 22.73], [-4.3, 10.76, 22.73], [-4.3, 12.91, 24.26], [-4.3, 8.61, 24.26], [-2.15, 8.61, 25.76], [-6.45, 8.59, 25.74], [-6.46, 10.74, 27.28], [-6.44, 6.46, 27.31], [-4.3, 6.18, 28.91], [-4.31, 11.14, 28.82], [-4.34, 8.68, 29.4], [-12.91, 12.91, 7.31], [-6.79, 12.92, 7.43], [-10.42, 12.92, 7.44], [2.15, 2.16, 9.04], [-10.76, 10.76, 9.03], [-8.61, 10.75, 10.57], [-8.61, 15.07, 10.57], [-4.3, 12.91, 12.08], [-8.61, 12.91, 12.08], [-6.46, 12.91, 13.6], [-10.76, 12.91, 13.6], [-6.46, 10.76, 15.12], [-10.76, 10.76, 15.12], [-8.61, 10.76, 16.65], [-8.61, 15.07, 16.65], [4.3, 4.3, 18.17], [-8.61, 12.91, 18.17], [-6.46, 12.91, 19.69], [-10.76, 12.91, 19.69], [-6.46, 10.76, 21.21], [-6.46, 15.07, 21.21], [-8.61, 10.76, 22.73], [-8.61, 15.07, 22.73], [4.3, 4.3, 24.26], [-8.61, 12.91, 24.26], [-6.47, 12.91, 25.75], [-10.75, 12.92, 25.76], [2.16, 2.17, 27.3], [-6.46, 15.06, 27.28], [-8.63, 10.39, 28.85], [-8.59, 15.38, 28.89], [-8.59, 12.88, 29.24], [-6.11, 13.14, 53.17], [-5.53, 11.14, 51.68], [-4.09, 12.58, 50.18], [-6.06, 13.2, 47.14], [-5.49, 11.2, 45.65], [-4.05, 12.63, 44.15], [-6.06, 13.2, 41.08], [-5.49, 11.2, 39.59], [-4.05, 12.63, 38.09], [-6.0, 13.25, 35.09], [-5.43, 11.29, 33.59], [-8.29, 8.38, 32.07], [-8.7, 15.73, 53.17], [-8.12, 13.72, 51.68], [-6.68, 15.16, 50.18], [-8.65, 15.78, 47.14], [-8.07, 13.78, 45.65], [-6.63, 15.22, 44.15], [-8.65, 15.78, 41.08], [-8.07, 13.78, 39.59], [-6.63, 15.22, 38.09], [-8.57, 15.81, 35.12], [-8.01, 13.83, 33.62], [-10.89, 10.96, 32.08], [-9.56, 12.28, 53.17], [-8.98, 10.28, 51.68], [-7.54, 11.72, 50.18], [-9.51, 12.34, 47.14], [-8.93, 10.34, 45.65], [-7.49, 11.77, 44.15], [-9.51, 12.34, 41.08], [-8.93, 10.34, 39.59], [-7.49, 11.77, 38.09], [-9.44, 12.37, 35.08], [-8.89, 10.38, 33.56], [-7.43, 11.86, 32.07], [1.63, 5.4, 53.17], [2.21, 3.39, 51.68], [3.65, 4.83, 50.18], [1.68, 5.45, 47.14], [2.26, 3.45, 45.65], [3.7, 4.89, 44.15], [1.68, 5.45, 41.08], [2.26, 3.45, 39.59], [3.7, 4.89, 38.09], [1.71, 5.48, 35.1], [2.36, 3.48, 33.66], [-0.58, 0.6, 32.11], [0.77, 1.95, 53.17], [-11.56, 12.86, 51.68], [-10.12, 14.3, 50.18], [0.82, 2.01, 47.14], [-11.51, 12.92, 45.65], [-10.07, 14.36, 44.15], [0.82, 2.01, 41.08], [-11.51, 12.92, 39.59], [-10.07, 14.36, 38.09], [0.86, 2.05, 35.08], [-11.45, 12.96, 33.61], [-10.03, 14.39, 32.11], [-0.95, 7.98, 53.17], [-0.37, 5.98, 51.68], [1.07, 7.42, 50.18], [-0.9, 8.04, 47.14], [-0.32, 6.03, 45.65], [1.12, 7.47, 44.15], [-0.9, 8.04, 41.08], [-0.32, 6.03, 39.59], [1.12, 7.47, 38.09], [-0.83, 8.08, 35.11], [-0.28, 6.11, 33.62], [-3.12, 3.21, 32.09], [-1.81, 4.54, 53.17], [-1.23, 2.53, 51.68], [0.21, 3.97, 50.18], [-1.76, 4.59, 47.14], [-1.18, 2.59, 45.65], [0.26, 4.02, 44.15], [-1.76, 4.59, 41.08], [-1.18, 2.59, 39.59], [0.26, 4.02, 38.09], [-1.71, 4.63, 35.07], [-1.16, 2.6, 33.61], [0.31, 4.08, 32.12], [-3.53, 10.56, 53.17], [-2.95, 8.56, 51.68], [-1.51, 10.0, 50.18], [-3.48, 10.62, 47.14], [-2.9, 8.61, 45.65], [-1.46, 10.05, 44.15], [-3.48, 10.62, 41.08], [-2.9, 8.61, 39.59], [-1.46, 10.05, 38.09], [-3.46, 10.64, 35.09], [-2.83, 8.63, 33.65], [-5.76, 5.76, 32.1], [-4.39, 7.12, 53.17], [-3.81, 5.12, 51.68], [-2.37, 6.55, 50.18], [-4.34, 7.17, 47.14], [-3.76, 5.17, 45.65], [-2.32, 6.61, 44.15], [-4.34, 7.17, 41.08], [-3.76, 5.17, 39.59], [-2.32, 6.61, 38.09], [-4.3, 7.2, 35.08], [-3.71, 5.21, 33.57], [-2.27, 6.66, 32.09], [-6.98, 9.7, 53.17], [-6.39, 7.7, 51.68], [-4.96, 9.14, 50.18], [-6.93, 9.76, 47.14], [-6.35, 7.75, 45.65], [-4.91, 9.19, 44.15], [-6.93, 9.76, 41.08], [-6.35, 7.75, 39.59], [-4.91, 9.19, 38.09], [-6.87, 9.81, 35.03], [-6.32, 7.76, 33.61], [-4.86, 9.19, 32.1]], "relaxed_positions_A": [[-4.3, 4.3, 7.31], [1.82, 4.31, 7.43], [-1.81, 4.31, 7.44], [-2.15, 6.46, 9.04], [-2.15, 2.15, 9.03], [-0.0, 2.15, 10.57], [0.0, 6.46, 10.57], [4.3, 4.3, 12.08], [0.0, 4.3, 12.08], [2.15, 4.3, 13.6], [-2.15, 4.3, 13.6], [2.15, 2.15, 15.12], [-2.15, 2.15, 15.12], [0.0, 2.15, 16.65], [0.0, 6.46, 16.65], [0.0, 8.61, 18.17], [0.0, 4.3, 18.17], [2.15, 4.3, 19.69], [-2.15, 4.3, 19.69], [2.15, 2.15, 21.21], [2.15, 6.46, 21.21], [0.0, 2.15, 22.73], [0.0, 6.46, 22.73], [0.0, 8.61, 24.26], [0.0, 4.3, 24.26], [2.15, 4.3, 25.76], [-2.15, 4.3, 25.76], [-2.16, 6.46, 27.3], [2.14, 6.45, 27.31], [0.0, 1.81, 28.88], [-0.02, 6.77, 28.9], [-0.01, 4.29, 29.29], [-8.6, 8.61, 7.31], [-2.49, 8.61, 7.43], [-6.11, 8.61, 7.44], [-6.46, 10.77, 9.04], [-6.46, 6.46, 9.03], [-4.3, 6.45, 10.57], [-4.3, 10.77, 10.57], [0.0, 8.61, 12.08], [-4.3, 8.61, 12.08], [-2.15, 8.61, 13.6], [-6.46, 8.61, 13.6], [-2.15, 6.46, 15.12], [-2.15, 10.76, 15.12], [-4.3, 6.46, 16.65], [-4.3, 10.76, 16.65], [-4.3, 12.91, 18.17], [-4.3, 8.61, 18.17], [-2.15, 8.61, 19.69], [-6.46, 8.61, 19.69], [-2.15, 6.46, 21.21], [-2.15, 10.76, 21.21], [-4.3, 6.46, 22.73], [-4.3, 10.76, 22.73], [-4.3, 12.91, 24.26], [-4.3, 8.61, 24.26], [-2.16, 8.61, 25.76], [-6.45, 8.61, 25.75], [-6.46, 10.76, 27.3], [-6.44, 6.46, 27.3], [-4.3, 6.16, 28.92], [-4.3, 11.12, 28.86], [-4.31, 8.65, 29.28], [-12.91, 12.91, 7.31], [-6.79, 12.92, 7.43], [-10.42, 12.92, 7.44], [2.15, 2.16, 9.04], [-10.76, 10.76, 9.03], [-8.61, 10.75, 10.57], [-8.61, 15.07, 10.57], [-4.3, 12.91, 12.08], [-8.61, 12.91, 12.08], [-6.46, 12.91, 13.6], [-10.76, 12.91, 13.6], [-6.46, 10.76, 15.12], [-10.76, 10.76, 15.12], [-8.61, 10.76, 16.65], [-8.61, 15.07, 16.65], [4.3, 4.3, 18.17], [-8.61, 12.91, 18.17], [-6.46, 12.91, 19.69], [-10.76, 12.91, 19.69], [-6.46, 10.76, 21.21], [-6.46, 15.07, 21.21], [-8.61, 10.76, 22.73], [-8.61, 15.07, 22.73], [4.3, 4.3, 24.26], [-8.61, 12.91, 24.26], [-6.47, 12.91, 25.76], [-10.75, 12.92, 25.76], [2.16, 2.16, 27.3], [-6.46, 15.06, 27.29], [-8.63, 10.41, 28.88], [-8.59, 15.39, 28.91], [-8.61, 12.89, 29.23], [-6.09, 13.16, 53.28], [-5.51, 11.16, 51.79], [-4.07, 12.6, 50.3], [-6.04, 13.22, 47.25], [-5.46, 11.22, 45.76], [-4.02, 12.65, 44.27], [-6.04, 13.22, 41.19], [-5.46, 11.22, 39.7], [-4.02, 12.65, 38.2], [-6.01, 13.25, 35.12], [-5.43, 11.27, 33.64], [-8.29, 8.38, 32.12], [-8.67, 15.75, 53.28], [-8.09, 13.74, 51.79], [-6.65, 15.18, 50.3], [-8.62, 15.8, 47.25], [-8.04, 13.8, 45.76], [-6.6, 15.24, 44.27], [-8.62, 15.8, 41.19], [-8.04, 13.8, 39.7], [-6.6, 15.24, 38.2], [-8.58, 15.81, 35.16], [-8.01, 13.83, 33.64], [-10.89, 10.96, 32.12], [-9.53, 12.3, 53.28], [-8.95, 10.3, 51.79], [-7.51, 11.74, 50.3], [-9.48, 12.36, 47.25], [-8.91, 10.35, 45.76], [-7.47, 11.79, 44.27], [-9.48, 12.36, 41.19], [-8.91, 10.35, 39.7], [-7.47, 11.79, 38.2], [-9.45, 12.37, 35.11], [-8.88, 10.38, 33.6], [-7.42, 11.85, 32.12], [1.66, 5.41, 53.28], [2.24, 3.41, 51.79], [3.68, 4.85, 50.3], [1.71, 5.47, 47.25], [2.29, 3.47, 45.76], [3.73, 4.9, 44.27], [1.71, 5.47, 41.19], [2.29, 3.47, 39.7], [3.73, 4.9, 38.2], [1.71, 5.49, 35.15], [2.34, 3.49, 33.69], [-0.57, 0.61, 32.16], [0.8, 1.97, 53.28], [-11.54, 12.88, 51.79], [-10.1, 14.32, 50.3], [0.85, 2.03, 47.25], [-11.49, 12.94, 45.76], [-10.05, 14.37, 44.27], [0.85, 2.03, 41.19], [-11.49, 12.94, 39.7], [-10.05, 14.37, 38.2], [0.86, 2.05, 35.13], [-11.46, 12.95, 33.64], [-10.04, 14.4, 32.15], [-0.92, 8.0, 53.28], [-0.34, 6.0, 51.79], [1.1, 7.43, 50.3], [-0.87, 8.05, 47.25], [-0.3, 6.05, 45.76], [1.14, 7.49, 44.27], [-0.87, 8.05, 41.19], [-0.3, 6.05, 39.7], [1.14, 7.49, 38.2], [-0.83, 8.08, 35.14], [-0.27, 6.09, 33.65], [-3.11, 3.21, 32.14], [-1.78, 4.55, 53.28], [-1.2, 2.55, 51.79], [0.24, 3.99, 50.3], [-1.74, 4.61, 47.25], [-1.16, 2.61, 45.76], [0.28, 4.04, 44.27], [-1.74, 4.61, 41.19], [-1.16, 2.61, 39.7], [0.28, 4.04, 38.2], [-1.71, 4.64, 35.12], [-1.15, 2.61, 33.65], [0.32, 4.08, 32.17], [-3.51, 10.58, 53.28], [-2.93, 8.58, 51.79], [-1.49, 10.02, 50.3], [-3.46, 10.64, 47.25], [-2.88, 8.63, 45.76], [-1.44, 10.07, 44.27], [-3.46, 10.64, 41.19], [-2.88, 8.63, 39.7], [-1.44, 10.07, 38.2], [-3.46, 10.65, 35.14], [-2.84, 8.64, 33.67], [-5.75, 5.77, 32.14], [-4.37, 7.14, 53.28], [-3.79, 5.13, 51.79], [-2.35, 6.57, 50.3], [-4.32, 7.19, 47.25], [-3.74, 5.19, 45.76], [-2.3, 6.63, 44.27], [-4.32, 7.19, 41.19], [-3.74, 5.19, 39.7], [-2.3, 6.63, 38.2], [-4.3, 7.2, 35.13], [-3.71, 5.21, 33.61], [-2.26, 6.66, 32.13], [-6.95, 9.72, 53.28], [-6.37, 7.72, 51.79], [-4.93, 9.16, 50.3], [-6.9, 9.78, 47.25], [-6.32, 7.77, 45.76], [-4.88, 9.21, 44.27], [-6.9, 9.78, 41.19], [-6.32, 7.77, 39.7], [-4.88, 9.21, 38.2], [-6.88, 9.81, 35.1], [-6.31, 7.78, 33.65], [-4.86, 9.21, 32.15]], "largest_force_eV_per_A": 0.014}, "notes_on_the_results": {"warnings": ["InAs's bare levels, and so the dipole, are those of its partly filled plane, and may be far from a real surface's. So may the line-up, where the crystals hardly bond.", "r²SCAN all but closes InAs's gap, so its edges are less sure.", "In r²SCAN's narrower gaps the two crystals' bands overlap, so charge that passes between them may make the offsets too small.", "Alone, the slab of InAs has rearranged, moving an atom of In by 1.2 Å, much as in the joined cell. Its bare levels are that slab's, and the work is measured against it."]}, "run_times": ["structure search with the learned potential PET-MAD and D3 (216 atoms): 391 s on 16 vCPUs (AMD EPYC).", "r²SCAN+rVV10 potentials and edges of a bulk crystal in our DFT code, 2 runs (2 to 3 atoms): 4 s each on 16 vCPUs (AMD EPYC).", "HSE06 band edges of a bulk crystal in our DFT code, 2 runs (2 to 3 atoms): 6 to 7 s each on 16 vCPUs (AMD EPYC, Intel Xeon).", "r²SCAN+rVV10 relaxation of a slab in our DFT code, 2 runs (216 atoms): 887 to 1,739 s each on 60 vCPUs (Intel Xeon).", "r²SCAN+rVV10 single point of a slab in our DFT code, 2 runs (216 atoms): 273 to 606 s each on 60 vCPUs (Intel Xeon).", "r²SCAN+rVV10 relaxation of a slab in our DFT code, 3 runs (96 to 120 atoms): 108 to 977 s each on 16 vCPUs (Intel Xeon).", "r²SCAN+rVV10 single point of a slab in our DFT code, 3 runs (96 to 120 atoms): 175 to 324 s each on 16 vCPUs (Intel Xeon)."]}